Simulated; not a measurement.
{"series": "On surfaces of HfO₂ that end in a halide, a metal atom takes 2 py", "what_changes": "the face or the site", "about": "These values are gathered from the members' own records, and the series may have further members that aren't given here. A pair of members is compared in the methods that have both. The methods disagree on it if two put it in opposite orders, each by more than any stated margin, and it's otherwise too close to tell if one is within that margin. Signs are counted likewise. A percentage is null where the mean size is within the margin. Agreement between methods doesn't show that they're right.", "quantities": [{"quantity": "the energy to take up the last ligand, in eV", "methods_and_checks": ["A model of a step in thermal atomic layer etching. Materials and reagents are varied systematically, so this pair needn't be a known or workable etch. Each value is the energy of its equation's right side less the left, so a large positive one is a very unfavourable step. What isn't in square brackets is a gas. Each gas is the one written molecule, though some would condense or form dimers, as those of Al and Ga do strongly. Plane-wave PAW DFT, with no zero-point terms. Learned potentials proposed the structures, r²SCAN+rVV10 converged them, and any other method is a single point on those. RPBE has no dispersion term, so can put a state that dispersion binds, as it does a large adsorbed molecule, far too high. This sort of step hasn't been checked against measurements on surfaces. With two or more ligands on the atom, one search alone can miss a far lower form. "], "members": [{"member": "amorphous HfO₂ with 6.7 F per nm²", "note": "[Hf with 1 py] + pyridine → [Hf with 2 py]. It starts from a rebuilt surface, 0.21 eV below the prepared one in r²SCAN+rVV10, in which the Hf atom has 5 F and 1 O as neighbours. An O and an F beside that atom have traded sites. With 1 py, 1 of the surface's own O has changed site. That state's energy includes this, on which the methods can differ much. With 2 py, 1 of the surface's own O has changed site. That state's energy includes this, on which the methods can differ much. py is pyridine. By a learned potential, the surface with 2 py on its Hf atom is metastable by about 0.3 eV. The whole face can rebuild to a lower form. Its own record lists a doubt.", "r²SCAN+rVV10": -1.15, "HSE06-D3(BJ)": -1.2, "rev-vdW-DF2": -1.1, "RPBE": -0.54, "ωB97M-V": -1.09}, {"member": "chlorinated monoclinic HfO₂(-111), with 9.2 Cl per nm²", "note": "[Hf with 1 py] + pyridine → [Hf with 2 py]. It starts from a rebuilt surface, 0.76 eV below the prepared one in r²SCAN+rVV10, in which the Hf atom has already come out onto the surface, 3.2 Å from its site, and has 5 Cl and 1 O as neighbours. Some O and Cl have also changed sites. With 1 py, 1 of the surface's own O has changed site. That state's energy includes this, on which the methods can differ much. With 1 py, the Hf atom has moved 4.0 Å from its place in the rebuilt surface, and is already partly removed. With 2 py, 1 of the surface's own O has changed site. That state's energy includes this, on which the methods can differ much. With 2 py, the Hf atom has moved 4.0 Å from its place in the rebuilt surface, and is already partly removed. py is pyridine. Its own record lists a doubt.", "r²SCAN+rVV10": -0.81, "HSE06-D3(BJ)": -0.89, "rev-vdW-DF2": -0.71, "RPBE": 0.36, "ωB97M-V": -0.99}, {"member": "fluorinated monoclinic HfO₂(-111), with 18.3 F per nm²", "note": "[Hf with 1 py] + pyridine → [Hf with 2 py]. It starts from a rebuilt surface, 1.19 eV below the prepared one in r²SCAN+rVV10, in which the Hf atom has already come out onto the surface, 6.3 Å from its site, and has 6 F as neighbours. An O and an F have also traded sites 8 Å from that atom, which gives 0.2 eV of that gain. With 1 py, 1 of the surface's own O has changed site. That state's energy includes this, on which the methods can differ much. With 1 py, the Hf atom has moved 6.7 Å from its place in the rebuilt surface. With 2 py, 1 of the surface's own O has changed site. That state's energy includes this, on which the methods can differ much. py is pyridine. The whole face can rebuild to a lower form. Its own record lists a doubt.", "r²SCAN+rVV10": -1.5, "HSE06-D3(BJ)": -1.52, "rev-vdW-DF2": -1.27, "RPBE": -0.27, "ωB97M-V": -1.43}], "agreement": {"margin": 0.03, "all methods but RPBE": {"on_each_member's_sign": {"agree": 3, "disagree": 0}, "on_each_pair's_order": {"agree": 3, "disagree": 0}}, "all methods": {"on_each_member's_sign": {"agree": 2, "disagree": 1}, "on_each_pair's_order": {"agree": 2, "disagree": 1}}, "HSE06-D3(BJ) against r²SCAN+rVV10": {"on_each_member's_sign": {"agree": 3, "disagree": 0}, "on_each_pair's_order": {"agree": 3, "disagree": 0}, "mean_difference": -0.05, "mean_absolute_difference_as_percent_of_the_mean_size": 4.3, "mean_absolute_difference_in_changes_between_members_as_percent_of_their_mean_size": 8.7}, "rev-vdW-DF2 against r²SCAN+rVV10": {"on_each_member's_sign": {"agree": 3, "disagree": 0}, "on_each_pair's_order": {"agree": 3, "disagree": 0}, "mean_difference": 0.127, "mean_absolute_difference_as_percent_of_the_mean_size": 11.0, "mean_absolute_difference_in_changes_between_members_as_percent_of_their_mean_size": 26.1}, "ωB97M-V against r²SCAN+rVV10": {"on_each_member's_sign": {"agree": 3, "disagree": 0}, "on_each_pair's_order": {"agree": 3, "disagree": 0}, "mean_difference": -0.0167, "mean_absolute_difference_as_percent_of_the_mean_size": 9.0, "mean_absolute_difference_in_changes_between_members_as_percent_of_their_mean_size": 36.2}, "RPBE against r²SCAN+rVV10": {"on_each_member's_sign": {"agree": 2, "disagree": 1}, "on_each_pair's_order": {"agree": 2, "disagree": 1}, "mean_difference": 1.0, "mean_absolute_difference_as_percent_of_the_mean_size": 87.0, "mean_absolute_difference_in_changes_between_members_as_percent_of_their_mean_size": 89.9}}}, {"quantity": "the energy for the atom to leave with its ligands, in eV", "methods_and_checks": ["A model of a step in thermal atomic layer etching. Materials and reagents are varied systematically, so this pair needn't be a known or workable etch. Each value is the energy of its equation's right side less the left, so a large positive one is a very unfavourable step. What isn't in square brackets is a gas. Each gas is the one written molecule, though some would condense or form dimers, as those of Al and Ga do strongly. Plane-wave PAW DFT, with no zero-point terms. Learned potentials proposed the structures, r²SCAN+rVV10 converged them, and any other method is a single point on those. RPBE has no dispersion term, so can put a state that dispersion binds, as it does a large adsorbed molecule, far too high. This sort of step hasn't been checked against measurements on surfaces. With two or more ligands on the atom, one search alone can miss a far lower form. "], "members": [{"member": "amorphous HfO₂ with 6.7 F per nm²", "note": "[Hf with 2 py] → [vacancy] + HfF₄(py)₂. It starts from a rebuilt surface, 0.21 eV below the prepared one in r²SCAN+rVV10, in which the Hf atom has 5 F and 1 O as neighbours. An O and an F beside that atom have traded sites. With 2 py, 1 of the surface's own O has changed site. That state's energy includes this, on which the methods can differ much. Around the vacancy, 1 of the surface's own O has changed site. That state's energy includes this, on which the methods can differ much. By a learned potential, the surface with 2 py on its Hf atom is metastable by about 0.3 eV. The whole face can rebuild to a lower form. Its own record lists a doubt.", "r²SCAN+rVV10": 4.55, "HSE06-D3(BJ)": 4.35, "rev-vdW-DF2": 3.57, "RPBE": 0.98, "ωB97M-V": 4.69}, {"member": "chlorinated monoclinic HfO₂(-111), with 9.2 Cl per nm²", "note": "[Hf with 2 py] → [vacancy] + HfCl₄(py)₂. It starts from a rebuilt surface, 0.76 eV below the prepared one in r²SCAN+rVV10, in which the Hf atom has already come out onto the surface, 3.2 Å from its site, and has 5 Cl and 1 O as neighbours. Some O and Cl have also changed sites. With 2 py, 1 of the surface's own O has changed site. That state's energy includes this, on which the methods can differ much. With 2 py, the Hf atom has moved 4.0 Å from its place in the rebuilt surface, and is already partly removed. Around the vacancy, 1 of the surface's own O has changed site. That state's energy includes this, on which the methods can differ much. Its own record lists a doubt.", "r²SCAN+rVV10": 1.88, "HSE06-D3(BJ)": 2.25, "rev-vdW-DF2": 1.55, "ωB97M-V": 2.16}, {"member": "fluorinated monoclinic HfO₂(-111), with 18.3 F per nm²", "note": "[Hf with 2 py] → [vacancy] + HfF₄(py)₂. It starts from a rebuilt surface, 1.19 eV below the prepared one in r²SCAN+rVV10, in which the Hf atom has already come out onto the surface, 6.3 Å from its site, and has 6 F as neighbours. An O and an F have also traded sites 8 Å from that atom, which gives 0.2 eV of that gain. With 2 py, 1 of the surface's own O has changed site. That state's energy includes this, on which the methods can differ much. The whole face can rebuild to a lower form. Its own record lists a doubt.", "r²SCAN+rVV10": 4.1, "HSE06-D3(BJ)": 4.0, "rev-vdW-DF2": 3.17, "RPBE": 0.25, "ωB97M-V": 4.18}]}, {"quantity": "the energy of the whole removal from this site, in eV", "methods_and_checks": ["A model of a step in thermal atomic layer etching. Materials and reagents are varied systematically, so this pair needn't be a known or workable etch. Each value is the energy of its equation's right side less the left, so a large positive one is a very unfavourable step. What isn't in square brackets is a gas. Each gas is the one written molecule, though some would condense or form dimers, as those of Al and Ga do strongly. Plane-wave PAW DFT, with no zero-point terms. Learned potentials proposed the structures, r²SCAN+rVV10 converged them, and any other method is a single point on those. RPBE has no dispersion term, so can put a state that dispersion binds, as it does a large adsorbed molecule, far too high. This sort of step hasn't been checked against measurements on surfaces. With two or more ligands on the atom, one search alone can miss a far lower form. "], "members": [{"member": "amorphous HfO₂ with 6.7 F per nm²", "note": "[surface] + 2 pyridine → [vacancy] + HfF₄(py)₂. It starts from a rebuilt surface, 0.21 eV below the prepared one in r²SCAN+rVV10, in which the Hf atom has 5 F and 1 O as neighbours. An O and an F beside that atom have traded sites. Around the vacancy, 1 of the surface's own O has changed site. That state's energy includes this, on which the methods can differ much. The whole face can rebuild to a lower form. Its own record lists a doubt.", "r²SCAN+rVV10": 2.25, "HSE06-D3(BJ)": 2.15, "rev-vdW-DF2": 1.63, "RPBE": 0.8, "ωB97M-V": 2.38}, {"member": "chlorinated monoclinic HfO₂(-111), with 9.2 Cl per nm²", "note": "[surface] + 2 pyridine → [vacancy] + HfCl₄(py)₂. It starts from a rebuilt surface, 0.76 eV below the prepared one in r²SCAN+rVV10, in which the Hf atom has already come out onto the surface, 3.2 Å from its site, and has 5 Cl and 1 O as neighbours. Some O and Cl have also changed sites. Around the vacancy, 1 of the surface's own O has changed site. That state's energy includes this, on which the methods can differ much. Its own record lists a doubt.", "r²SCAN+rVV10": 0.13, "HSE06-D3(BJ)": 0.46, "rev-vdW-DF2": -0.05, "ωB97M-V": 0.29}, {"member": "fluorinated monoclinic HfO₂(-111), with 18.3 F per nm²", "note": "[surface] + 2 pyridine → [vacancy] + HfF₄(py)₂. It starts from a rebuilt surface, 1.19 eV below the prepared one in r²SCAN+rVV10, in which the Hf atom has already come out onto the surface, 6.3 Å from its site, and has 6 F as neighbours. An O and an F have also traded sites 8 Å from that atom, which gives 0.2 eV of that gain. The whole face can rebuild to a lower form. Its own record lists a doubt.", "r²SCAN+rVV10": 0.5, "HSE06-D3(BJ)": 0.47, "rev-vdW-DF2": 0.18, "RPBE": -0.15, "ωB97M-V": 0.58}]}]}